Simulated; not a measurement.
{"material": "Pm-3m LiTl(110) on Pnma Sb₂S₃(100)", "family": "metals on semiconductors and insulators", "design": {"substrate": "Sb2S3", "film": "LiTl", "fit": 1}, "method": "One abrupt interface between two stoichiometric slabs in vacuum, at 0 K, with the film strained to the substrate. Indices are on the axes of each space group's standard setting. Each crystal was relaxed beforehand in r²SCAN+rVV10 in VASP. The learned potential PET-MAD ranked its faces and endings, and with D3 chose the arrangement, and but for magnetic metals and some other magnets set the film's thinning and inner displacements and each slab's far face, which DFT holds as they are. r²SCAN+rVV10 in our DFT code (PAW, 480 eV, dipole correction) relaxed up to 6 Å on each side of the interface, and the same atoms of each slab alone, for up to three pairs of endings. The values are those of the pair with the highest work of separation less the cost of its two cuts, which is the potential's less what the bare slabs gain in DFT. Band edges are those of the unstrained bulk crystals in HSE06, plus any spin–orbit shift from r²SCAN in VASP, lined up by the atoms' potentials in each slab's middle, and followed to the interface along any field there.", "check_against_measurements": {"summary": "The barriers were compared with published measurements on 249 pairs, whatever face was measured and with a pair's two barriers related by its measured gap, and were 0.45 eV off for electrons and 0.53 for holes (root mean square), with the largest misses on wide gaps. Their differences between two substrates under one metal beat predicting none, though for electrons only narrowly without the gaps of over 5 eV, but those between two metals on one substrate didn't: they were 0.44 eV off against 0.38, though 70% of those measured at 0.2 eV or more had the right sign. The works were compared with those of 62 pairs, mostly from liquid drops on ceramics or glass and then raised by 28% (the median by which the solid metals' calculated surface energies exceed their liquids' measured surface tensions), and were 0.76 J/m² too high on average, most of all on nitrides, SiC and diamond, and their differences were worse than predicting none (1.04 against 0.54 J/m²). The dipole is unchecked. Where two metals' barriers were calculated to differ by 0.65 eV or more, the measured difference was typically a third of that, so a ranking of metals is the calculation's, and may not hold in real contacts. The 25 electron barriers that were calculated at 0.6 eV or less, with 1.5 eV or more for holes, were 0.5 eV too low on average. About a fifth of the library was added after this comparison: most of its magnets, ordered alloys and semimetals, every crystal of over 24 atoms, and those with Pr, Nd or a noble gas. Eleven electron barriers with those metals, seven of them Cr's, were then 0.77 eV off, or 0.43 without Cr on BN, which was 2.2 eV too low. Three more were stopped unfinished.", "properties": {"electron barrier": {"bar": "missed, with an error in a change of substrate of 0.63 eV, against a bar of 0.40 and 1.31 for predicting no change", "least_change_taken_as_resolved": "0.65 eV"}, "hole barrier": {"bar": "missed, with an error in a change of substrate of 0.80 eV, against a bar of 0.40 and 1.71 for predicting no change", "least_change_taken_as_resolved": "0.8 eV"}}, "failed": {"a barrier's change between two metals on one substrate": "an error of 0.44 eV, against a bar of 0.40 and 0.38 for predicting no change", "work of separation": "an error in a change of 1.04 J/m², against a bar of 0.45 and 0.54 for predicting no change"}}, "known_limit": "Against measurements of liquid metals on crystals with a gap, this method's works of separation did worse than predicting no change. They are those of ideal, clean faces, and can be many times the measured ones, above all on diamond, SiC and nitrides.", "warnings": ["Nothing tests how far the two crystals would react in time, or whether this interface could be grown. Other faces, endings or oxygen contents can give very different values."], "caution": "Some of these results are doubtful; see the notes after them.", "substrate": {"formula": "Sb2S3", "space_group": "Pnma", "lattice_lengths_A": [11.443, 3.839, 11.22], "face": "(100)", "cells_in_the_ending": 1, "outer_planes_before_relaxing": "S, SbS at 0.8 Å, SbS at 1.9 Å, SbS at 2.8 Å", "on_the_relaxed_bare_face": "each element's outermost atom lies at a depth of 0.0 Å for S and 0.7 Å for Sb", "hse06_gap_eV": 1.78, "r2scan_rvv10_gap_without_spin_orbit_coupling_eV": 1.47, "spin_orbit_coupling_included": true, "bare_ionisation_energy_eV": 5.78, "bare_electron_affinity_eV": 4.0}, "film": {"formula": "LiTl", "space_group": "Pm-3m", "lattice_lengths_A": [3.43, 3.43, 3.43], "face": "(110)", "cells_in_the_ending": 1, "outer_planes_before_relaxing": "LiTl, LiTl at 2.4 Å", "on_the_relaxed_bare_face": "each element's outermost atom lies at a depth of 0.0 Å for Li and 0.1 Å for Tl", "note": "The lattice lengths are the unstrained crystal's, and the bare levels the strained film's.", "bare_work_function_eV": 3.68}, "fit": "8 cells of LiTl(110) on 3 of Sb₂S₃(100), with [1-1-1] along [010], in 129.2 Å² and 200 atoms; the film is strained by +0.2% and −3.1% in the plane and +0.7% along its normal", "values": {"electron_barrier_eV": 0.34, "hole_barrier_eV": 1.44, "work_of_separation_J_per_m2": 0.6, "shortest_distance_across_A": 2.36, "interface_dipole_eV": -0.67}, "standard_errors": {}, "definitions": {"electron_barrier_eV": "The substrate's conduction edge less the Fermi level.", "hole_barrier_eV": "The Fermi level less the substrate's valence edge.", "work_of_separation_J_per_m2": "The energy to part the interface into two relaxed slabs, with the film still strained.", "shortest_distance_across_A": "The shortest distance between an atom of the substrate and one of the film.", "interface_dipole_eV": "How far joining raises the film's levels against the substrate's, from where a common vacuum level puts them."}, "search": ["the learned potential PET-MAD, with D3's dispersion, relaxed 32 placings, and has a work of separation of 0.68 J/m² for this one", "Sb₂S₃ ends, before relaxing and in one cell of its face, in S, SbS at 0.8 Å, SbS at 1.9 Å, SbS at 2.8 Å", "LiTl ends, before relaxing and in one cell of its face, in LiTl, LiTl at 2.4 Å"], "other_endings": [], "bonding": "shortest distance across 2.36 Å (Li–S, the film's atom first); contacts within 1.17 times their covalent radii and 0.7 Å of both atoms' shortest: Li–S 6.2 per nm² at 2.36–2.50 Å, Li–Sb 0.8 per nm² at 3.09 Å, Tl–Sb 0.8 per nm² at 3.29 Å", "structure": {"cell_A": [[-11.517, 0.0, 0.0], [-3.839, -11.22, 0.0], [0.0, 0.0, 48.0]], "symbols": "S Sb S S Sb Sb S S Sb S S Sb S S Sb Sb S S Sb S S Sb S S Sb Sb S S Sb S S Sb S S Sb Sb S S Sb S S Sb S S Sb Sb S S Sb S S Sb S S Sb Sb S S Sb S S Sb S S Sb Sb S S Sb S S Sb S S Sb Sb S S Sb S S Sb S S Sb Sb S S Sb S S Sb S S Sb Sb S S Sb S S Sb S S Sb Sb S S Sb S S Sb S S Sb Sb S S Sb S Li Tl Li Tl Li Tl Li Tl Li Tl Li Tl Li Tl Li Tl Li Tl Li Tl Li Tl Li Tl Li Tl Li Tl Li Tl Li Tl Li Tl Li Tl Li Tl Li Tl Li Tl Li Tl Li Tl Li Tl Li Tl Li Tl Li Tl Li Tl Li Tl Li Tl Li Tl Li Tl Li Tl Li Tl Li Tl Li Tl Li Tl Li Tl Li Tl Li Tl", "substrate_atoms": 120, "positions_from_the_learned_potential_A": [[-10.57, -9.14, 7.08], [-8.65, -10.79, 7.77], [-8.65, -6.27, 7.82], [-10.56, -1.45, 8.9], [-10.56, -7.39, 9.01], [-8.64, -3.62, 9.76], [-8.64, -9.91, 10.04], [-10.56, -4.97, 10.8], [-10.57, -0.42, 11.14], [-8.64, -2.2, 11.81], [-10.56, -7.75, 12.81], [-8.64, -6.0, 13.47], [-8.64, -10.54, 13.74], [-10.56, -4.24, 14.59], [-10.56, -9.27, 14.83], [-8.64, -1.95, 15.49], [-8.64, -6.98, 15.73], [-10.56, -0.68, 16.58], [-10.56, -5.22, 16.85], [-8.64, -3.47, 17.51], [-10.56, -9.08, 18.54], [-8.64, -10.83, 19.19], [-8.64, -6.29, 19.46], [-10.56, -1.37, 20.31], [-10.56, -7.56, 20.55], [-8.64, -3.66, 21.21], [-8.64, -9.85, 21.45], [-10.56, -4.93, 22.3], [-10.56, -0.39, 22.57], [-8.64, -2.14, 23.23], [-10.54, -7.85, 24.23], [-8.68, -6.12, 24.74], [-8.62, -10.58, 25.39], [-10.71, -3.86, 26.03], [-10.61, -9.18, 26.32], [-8.58, -1.81, 26.65], [-8.78, -6.88, 27.2], [-10.44, -0.76, 27.96], [-10.52, -5.34, 28.31], [-8.54, -3.5, 28.7], [-6.73, -9.14, 7.08], [-4.81, -10.79, 7.77], [-4.81, -6.27, 7.82], [-6.72, -1.45, 8.9], [-6.73, -7.39, 9.01], [-4.8, -3.62, 9.76], [-4.8, -9.91, 10.04], [-6.72, -4.97, 10.8], [-6.73, -0.42, 11.14], [-4.8, -2.2, 11.81], [-6.72, -7.75, 12.81], [-4.8, -6.0, 13.47], [-4.8, -10.54, 13.74], [-6.72, -4.24, 14.59], [-6.72, -9.27, 14.83], [-4.8, -1.95, 15.49], [-4.8, -6.98, 15.73], [-6.72, -0.68, 16.58], [-6.72, -5.22, 16.85], [-4.8, -3.47, 17.51], [-6.72, -9.08, 18.54], [-4.8, -10.83, 19.19], [-4.8, -6.29, 19.46], [-6.72, -1.37, 20.31], [-6.72, -7.56, 20.55], [-4.8, -3.66, 21.21], [-4.8, -9.85, 21.45], [-6.72, -4.93, 22.3], [-6.72, -0.39, 22.57], [-4.8, -2.14, 23.23], [-6.84, -7.76, 24.34], [-4.87, -5.82, 24.87], [-4.85, -10.4, 25.29], [-6.67, -4.28, 25.89], [-6.7, -9.23, 26.46], [-4.78, -1.53, 27.09], [-4.77, -7.01, 27.13], [-6.85, -0.59, 28.14], [-6.72, -5.28, 28.18], [-4.84, -3.59, 28.98], [-14.4, -9.14, 7.08], [-12.48, -10.79, 7.77], [-12.48, -6.27, 7.82], [-2.88, -1.45, 8.9], [-2.89, -7.39, 9.01], [-12.48, -3.62, 9.76], [-12.48, -9.91, 10.04], [-2.88, -4.97, 10.8], [-2.89, -0.42, 11.14], [-0.97, -2.2, 11.81], [-2.88, -7.75, 12.81], [-12.48, -6.0, 13.47], [-12.48, -10.54, 13.74], [-2.88, -4.24, 14.59], [-14.4, -9.27, 14.83], [-0.96, -1.95, 15.49], [-12.48, -6.98, 15.73], [-2.88, -0.68, 16.58], [-2.88, -5.22, 16.85], [-12.48, -3.47, 17.51], [-14.4, -9.08, 18.54], [-12.48, -10.83, 19.19], [-12.48, -6.29, 19.46], [-2.88, -1.37, 20.31], [-2.88, -7.56, 20.55], [-12.48, -3.66, 21.21], [-12.48, -9.85, 21.45], [-2.88, -4.93, 22.3], [-2.88, -0.39, 22.57], [-0.96, -2.14, 23.23], [-2.8, -7.73, 24.27], [-12.61, -5.9, 24.86], [-12.46, -10.51, 25.24], [-2.91, -4.28, 25.94], [-14.41, -9.16, 26.29], [-0.77, -2.17, 26.84], [-12.42, -6.92, 27.19], [-3.19, -0.29, 28.51], [-2.93, -5.32, 28.31], [-12.64, -3.45, 29.03], [-11.67, -4.55, 40.92], [-12.62, -7.36, 40.81], [-2.07, -5.95, 38.33], [-10.7, -5.95, 38.51], [-11.66, -4.55, 36.0], [-12.62, -7.36, 36.0], [-2.1, -6.11, 33.76], [-10.81, -6.01, 33.49], [-11.64, -4.45, 31.08], [-12.67, -7.4, 30.92], [-3.99, -7.36, 40.92], [-4.95, -10.17, 40.81], [-5.91, -8.76, 38.33], [-3.02, -8.76, 38.51], [-3.99, -7.36, 36.0], [-4.95, -10.16, 36.0], [-5.85, -8.76, 33.64], [-14.45, -8.84, 33.27], [-4.02, -7.34, 30.95], [-4.89, -10.13, 31.07], [-5.91, -4.55, 40.92], [-6.87, -7.36, 40.81], [-7.83, -5.95, 38.33], [-4.94, -5.95, 38.51], [-5.9, -4.55, 36.0], [-6.86, -7.36, 36.0], [-7.86, -6.07, 33.71], [-5.04, -6.02, 33.52], [-5.77, -4.45, 31.11], [-6.85, -7.39, 30.98], [-9.75, -7.36, 40.92], [-10.7, -10.17, 40.81], [-11.66, -8.76, 38.33], [-8.78, -8.76, 38.51], [-9.74, -7.36, 36.0], [-10.7, -10.16, 36.0], [-11.61, -8.74, 33.69], [-8.74, -8.82, 33.2], [-9.81, -7.32, 30.85], [-10.94, -10.13, 31.07], [-13.59, -10.16, 40.92], [-10.7, -1.75, 40.81], [-0.15, -0.34, 38.33], [-8.78, -0.34, 38.51], [-13.58, -10.16, 36.0], [-10.7, -1.74, 36.0], [-0.14, -0.29, 33.74], [-8.74, -0.33, 33.4], [-13.77, -10.24, 29.67], [-10.68, -1.58, 31.24], [-2.07, -1.75, 40.92], [-3.03, -4.56, 40.81], [-3.99, -3.15, 38.33], [-1.11, -3.15, 38.51], [-2.07, -1.74, 36.0], [-3.03, -4.55, 36.0], [-4.03, -3.1, 33.69], [-1.12, -3.08, 33.53], [-2.28, -1.69, 30.25], [-2.97, -4.66, 31.58], [-7.83, -10.16, 40.92], [-4.95, -1.75, 40.81], [-5.91, -0.34, 38.33], [-3.02, -0.34, 38.51], [-7.82, -10.16, 36.0], [-4.95, -1.74, 36.0], [-5.9, -0.23, 33.78], [-2.94, -0.3, 33.29], [-7.92, -10.16, 30.26], [-5.12, -1.52, 31.42], [-7.83, -1.75, 40.92], [-8.78, -4.56, 40.81], [-9.74, -3.15, 38.33], [-6.86, -3.15, 38.51], [-7.82, -1.74, 36.0], [-8.78, -4.55, 36.0], [-9.79, -3.15, 33.65], [-6.92, -3.11, 33.51], [-7.72, -1.75, 30.15], [-8.74, -4.69, 31.42]], "relaxed_positions_A": [[-10.57, -9.14, 7.08], [-8.65, -10.79, 7.77], [-8.65, -6.27, 7.82], [-10.56, -1.45, 8.9], [-10.56, -7.39, 9.01], [-8.64, -3.62, 9.76], [-8.64, -9.91, 10.04], [-10.56, -4.97, 10.8], [-10.57, -0.42, 11.14], [-8.64, -2.2, 11.81], [-10.56, -7.75, 12.81], [-8.64, -6.0, 13.47], [-8.64, -10.54, 13.74], [-10.56, -4.24, 14.59], [-10.56, -9.27, 14.83], [-8.64, -1.95, 15.49], [-8.64, -6.98, 15.73], [-10.56, -0.68, 16.58], [-10.56, -5.22, 16.85], [-8.64, -3.47, 17.51], [-10.56, -9.08, 18.54], [-8.64, -10.83, 19.19], [-8.64, -6.29, 19.46], [-10.56, -1.37, 20.31], [-10.56, -7.56, 20.55], [-8.64, -3.66, 21.21], [-8.64, -9.85, 21.45], [-10.56, -4.93, 22.3], [-10.56, -0.39, 22.57], [-8.64, -2.14, 23.23], [-10.53, -7.92, 24.3], [-8.72, -6.26, 24.92], [-8.6, -10.7, 25.49], [-10.7, -3.48, 25.93], [-10.6, -9.33, 26.35], [-8.66, -2.0, 26.84], [-8.71, -7.08, 27.31], [-10.43, -0.75, 28.15], [-10.56, -5.51, 28.46], [-8.58, -3.55, 28.92], [-6.73, -9.14, 7.08], [-4.81, -10.79, 7.77], [-4.81, -6.27, 7.82], [-6.72, -1.45, 8.9], [-6.73, -7.39, 9.01], [-4.8, -3.62, 9.76], [-4.8, -9.91, 10.04], [-6.72, -4.97, 10.8], [-6.73, -0.42, 11.14], [-4.8, -2.2, 11.81], [-6.72, -7.75, 12.81], [-4.8, -6.0, 13.47], [-4.8, -10.54, 13.74], [-6.72, -4.24, 14.59], [-6.72, -9.27, 14.83], [-4.8, -1.95, 15.49], [-4.8, -6.98, 15.73], [-6.72, -0.68, 16.58], [-6.72, -5.22, 16.85], [-4.8, -3.47, 17.51], [-6.72, -9.08, 18.54], [-4.8, -10.83, 19.19], [-4.8, -6.29, 19.46], [-6.72, -1.37, 20.31], [-6.72, -7.56, 20.55], [-4.8, -3.66, 21.21], [-4.8, -9.85, 21.45], [-6.72, -4.93, 22.3], [-6.72, -0.39, 22.57], [-4.8, -2.14, 23.23], [-6.85, -7.8, 24.35], [-4.81, -5.71, 25.06], [-4.79, -10.49, 25.25], [-6.68, -4.25, 26.06], [-6.66, -9.23, 26.41], [-4.75, -1.57, 27.36], [-4.81, -7.02, 27.23], [-6.81, -0.58, 28.3], [-6.71, -5.3, 28.35], [-4.86, -3.63, 29.24], [-14.4, -9.14, 7.08], [-12.48, -10.79, 7.77], [-12.48, -6.27, 7.82], [-2.88, -1.45, 8.9], [-2.89, -7.39, 9.01], [-12.48, -3.62, 9.76], [-12.48, -9.91, 10.04], [-2.88, -4.97, 10.8], [-2.89, -0.42, 11.14], [-0.97, -2.2, 11.81], [-2.88, -7.75, 12.81], [-12.48, -6.0, 13.47], [-12.48, -10.54, 13.74], [-2.88, -4.24, 14.59], [-14.4, -9.27, 14.83], [-0.96, -1.95, 15.49], [-12.48, -6.98, 15.73], [-2.88, -0.68, 16.58], [-2.88, -5.22, 16.85], [-12.48, -3.47, 17.51], [-14.4, -9.08, 18.54], [-12.48, -10.83, 19.19], [-12.48, -6.29, 19.46], [-2.88, -1.37, 20.31], [-2.88, -7.56, 20.55], [-12.48, -3.66, 21.21], [-12.48, -9.85, 21.45], [-2.88, -4.93, 22.3], [-2.88, -0.39, 22.57], [-0.96, -2.14, 23.23], [-2.79, -7.67, 24.34], [-12.67, -5.87, 25.06], [-12.51, -10.59, 25.23], [-2.91, -4.26, 25.98], [-14.38, -9.24, 26.3], [-0.79, -2.1, 27.04], [-12.48, -7.0, 27.34], [-3.13, -0.34, 28.74], [-2.92, -5.44, 28.63], [-12.57, -3.62, 29.23], [-11.61, -4.57, 41.17], [-12.57, -7.38, 41.07], [-2.01, -5.97, 38.58], [-10.65, -5.97, 38.77], [-11.61, -4.57, 36.26], [-12.57, -7.38, 36.26], [-1.95, -6.1, 33.96], [-10.68, -6.08, 33.77], [-11.57, -4.61, 31.3], [-12.65, -7.54, 31.0], [-3.93, -7.38, 41.17], [-4.89, -10.19, 41.07], [-5.85, -8.78, 38.58], [-2.97, -8.78, 38.77], [-3.93, -7.38, 36.26], [-4.89, -10.18, 36.26], [-5.85, -8.8, 33.84], [-14.44, -8.8, 33.64], [-3.96, -7.33, 31.03], [-4.75, -10.15, 31.33], [-5.85, -4.57, 41.17], [-6.81, -7.38, 41.07], [-7.77, -5.97, 38.58], [-4.89, -5.97, 38.77], [-5.85, -4.57, 36.26], [-6.81, -7.38, 36.26], [-7.73, -6.08, 33.95], [-4.93, -6.08, 33.75], [-5.72, -4.49, 31.35], [-6.8, -7.44, 31.24], [-9.69, -7.38, 41.17], [-10.65, -10.19, 41.07], [-11.61, -8.78, 38.58], [-8.73, -8.78, 38.77], [-9.69, -7.38, 36.26], [-10.65, -10.18, 36.26], [-11.57, -8.8, 33.88], [-8.72, -8.8, 33.38], [-9.77, -7.3, 30.86], [-10.85, -10.13, 31.26], [-13.53, -10.18, 41.17], [-10.65, -1.77, 41.07], [-0.09, -0.36, 38.58], [-8.73, -0.36, 38.77], [-13.53, -10.18, 36.26], [-10.65, -1.77, 36.26], [-0.08, -0.33, 33.97], [-8.68, -0.35, 33.52], [-13.7, -10.25, 29.78], [-10.68, -1.69, 31.44], [-2.01, -1.77, 41.17], [-2.97, -4.58, 41.07], [-3.93, -3.17, 38.58], [-1.05, -3.17, 38.77], [-2.01, -1.77, 36.26], [-2.97, -4.57, 36.26], [-3.98, -3.08, 33.91], [-1.05, -3.11, 33.77], [-2.26, -1.83, 30.42], [-2.91, -4.66, 31.83], [-7.77, -10.18, 41.17], [-4.89, -1.77, 41.07], [-5.85, -0.36, 38.58], [-2.97, -0.36, 38.77], [-7.77, -10.18, 36.26], [-4.89, -1.77, 36.26], [-5.84, -0.21, 34.03], [-2.88, -0.32, 33.52], [-7.93, -10.11, 30.34], [-5.09, -1.49, 31.65], [-7.77, -1.77, 41.17], [-8.73, -4.58, 41.07], [-9.69, -3.17, 38.58], [-6.81, -3.17, 38.77], [-7.77, -1.77, 36.26], [-8.73, -4.57, 36.26], [-9.74, -3.18, 33.87], [-6.85, -3.12, 33.76], [-7.63, -1.76, 30.24], [-8.66, -4.71, 31.65]], "largest_force_eV_per_A": 0.048}, "notes_on_the_results": {"warnings": ["The joined cell has rearranged, moving an atom of Li in LiTl by 1.6 Å, and another search could end elsewhere.", "The crystals have begun to react or mix, and the values include that. These atoms have lost at least half of their shortest bonds to their own crystal, and are bonded to the other: 1 S of Sb₂S₃ (from Sb to Li)."]}, "run_times": ["structure search with the learned potential PET-MAD and D3 (200 atoms): 344 s on 16 vCPUs (Intel Xeon).", "r²SCAN+rVV10 potentials and edges of a bulk crystal in our DFT code (20 atoms): 6 s on 16 vCPUs (AMD EPYC).", "HSE06 band edges of a bulk crystal in our DFT code (20 atoms): 18 s on 16 vCPUs (AMD EPYC).", "r²SCAN+rVV10 relaxation of a slab in our DFT code, 3 runs (80 to 200 atoms): 93 to 1,557 s each on 16 vCPUs (AMD EPYC, Intel Xeon).", "r²SCAN+rVV10 single point of a slab in our DFT code (200 atoms): 435 s on 60 vCPUs (Intel Xeon).", "r²SCAN+rVV10 single point of a slab in our DFT code, 2 runs (80 to 120 atoms): 87 to 212 s each on 16 vCPUs (AMD EPYC)."]}